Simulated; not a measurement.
{"formula": "Ce3AsS5Cl2", "space_group": "Cc", "property": "orbital make-up of the electronic states", "method": {"name": "r²SCAN, with Löwdin's projections of the states", "program": "our DFT code", "known_error": "In our tests on 61 crystals, our DFT code and VASP agreed within 0.05 eV on a centre and 1 point on a share nine times in ten, but another choice of orbitals often changes a share by 10 to 60% of itself, and typically moves a centre by 0.1 eV, or by 0.3 for an early metal's d and 0.7 for a metal's p."}, "notes": ["Our DFT code projects the states on free atoms' orbitals, made orthogonal by Löwdin's method, and our own script averages over energy, so counts and shares are approximate.", "A shell's centre is the mean energy of the middle 80% of its filled states, over all its element's atoms, and its marks are the means around their 10% and 90% points. Its count includes its share of the bonds, so a formally empty shell has one too.", "Energies are from the valence-band top, and states are counted down to −12 eV, or −17 for Ce 5d, As 4s, As 4p, S 3p and Cl 3p. A shell may have gaps between its marks, so its centre is a mean and needn't be a level. Weight in a distant band can pull a mark far out, and the centre too.", "The shares of the highest filled and the lowest empty state are means over any states that are degenerate with them. Those within 0.3 eV can differ, since a flatter band nearby can outweigh that state.", "The rest of the states lies in shells that aren't named, such as most elements' outer s, or in no orbital, as between the atoms. Most metals' empty p shells aren't projected on, so their neighbours' counts and shares take in part of that weight.", "The d shell of Ce is wide enough to take in part of the neighbours' states, so its weight in the filled states can be too high.", "These states are calculated without spin–orbit coupling, which would split Ce 4f.", "The remaining notes are on the crystal's structure and ground state.", "r²SCAN leaves the 4f electron of trivalent Ce at the Fermi level, which can make an insulator a metal. A partly filled 4f shell has several states in r²SCAN, and a calculation can end in one that is up to 0.1 eV per atom above the lowest.", "r²SCAN can choose the wrong magnetic order, or give one to a crystal that really has none."], "caution": "The crystal's structure or ground state is in some doubt; see the notes after the results.", "values": {"filled_shells": {"Ce 5d": {"electrons_per_atom": 1.6, "centre_eV": null, "lower_mark_eV": null, "upper_mark_eV": -2.2}, "Ce 4f": {"electrons_per_atom": 1.2, "centre_eV": -0.3, "lower_mark_eV": -2.5, "upper_mark_eV": 0.0}, "As 4s": {"electrons_per_atom": 1.7, "centre_eV": -11.46, "lower_mark_eV": -15.5, "upper_mark_eV": -3.6}, "As 4p": {"electrons_per_atom": 2.7, "centre_eV": null, "lower_mark_eV": null, "upper_mark_eV": -2.5}, "S 3p": {"electrons_per_atom": 4.6, "centre_eV": -3.12, "lower_mark_eV": -5.3, "upper_mark_eV": -1.8}, "Cl 3p": {"electrons_per_atom": 5.4, "centre_eV": -4.06, "lower_mark_eV": -5.0, "upper_mark_eV": -2.8}}, "shares_within_0.3_eV_of_the_valence_band_top_percent": {"Ce 4f": 97, "S 3p": 1, "Ce 5d": 1}, "shares_within_0.3_eV_of_the_conduction_band_bottom_percent": {"Ce 4f": 95, "Ce 5d": 2, "S 3p": 1, "As 4p": 1, "the rest": 1}, "shares_of_the_highest_filled_state_percent": {"Ce 4f": 96, "S 3p": 2, "Ce 5d": 1}, "shares_of_the_lowest_empty_state_percent": {"Ce 4f": 82, "Ce 5d": 6, "As 4p": 4, "S 3p": 4, "As 4s": 1, "the rest": 2}, "other_spins_edge_below_the_valence_band_top_eV": 1.37, "other_spins_edge_above_the_conduction_band_bottom_eV": 0.4, "top_and_bottom_have_opposite_spins": false}, "structure": {"cell": {"a": 22.076, "b": 7.002, "c": 7.081, "beta": 98.93}, "sites": [["Ce", "4a", 0, 0.2023, 0], ["Ce", "4a", 0.1532, 0.2082, 0.6487], ["Ce", "4a", 0.2996, 0.2116, 0.1354], ["As", "4a", 0.4537, 0.189, 0.9454], ["S", "4a", 0.0308, 0.4237, 0.6663], ["S", "4a", 0.0731, 0.0537, 0.3299], ["S", "4a", 0.2293, 0.0534, 0.3941], ["S", "4a", 0.3864, 0.0509, 0.4735], ["S", "4a", 0.4185, 0.4158, 0.1305], ["Cl", "4a", 0.1606, 0.3893, 0.0167], ["Cl", "4a", 0.2846, 0.398, 0.7681]], "relaxed_in": "r²SCAN", "starting_structure": "a guess, made by putting other elements into another crystal's structure, and relaxing or resizing it with learned potentials"}, "ground_state": {"method": "r²SCAN", "program": "our DFT code", "energy_above_hull_meV_per_atom": 0, "magnetic_order": "ferromagnetic", "kind_of_order_is_decided_in_this_method": false}, "notes_on_the_results": {"notes": ["Part of Ce 5d lies far down, among the s bands, which pull its lower mark down to −13.1 eV, and can pull its centre too, which comes out at −4.61 eV, so neither is given as a value.", "Part of As 4p lies far down, among the s bands, which pull its lower mark down to −13.1 eV, and can pull its centre too, which comes out at −5.73 eV, so neither is given as a value.", "The remaining notes are on the crystal's structure and ground state.", "The magnetic order is undecided, since the runs disagree on how the lowest states rank.", "Beside the open 4f shell of trivalent Ce, the gap in r²SCAN usually opens at the 4f levels, and one of this size was typically a third of HSE06's in our tests."]}, "run_times": {"this_property": ["Our DFT code, r²SCAN single point with density of states (22 atoms, 5×5×5 k-mesh, 648-point k-mesh for the density of states, spin-polarised): 18 min on 32 vCPUs (Intel Xeon)."]}}